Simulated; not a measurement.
{"material": "R-3m RbPrSe₂(10-14) on F-43m AlP(110)", "family": "junctions of semiconductors and insulators", "design": {"substrate": "AlP", "film": "RbPrSe2", "fit": 1}, "method": "One abrupt interface between two stoichiometric slabs in vacuum, at 0 K, with the film strained to the substrate. Indices are on the axes of each space group's standard setting. Each crystal was relaxed beforehand in r²SCAN+rVV10 in VASP. The learned potential PET-MAD ranked its faces and endings, and with D3 chose the arrangement, and but for magnetic metals and some other magnets set the film's thinning and inner displacements and each slab's far face, which DFT holds as they are. r²SCAN+rVV10 in our DFT code (PAW, 480 eV, dipole correction) relaxed up to 6 Å on each side of the interface, and the same atoms of each slab alone, for up to three pairs of endings. The values are those of the pair with the highest work of separation less the cost of its two cuts, which is the potential's less what the bare slabs gain in DFT. Band edges are those of the unstrained bulk crystals in HSE06, plus any spin–orbit shift from r²SCAN in VASP, lined up by the atoms' potentials in each slab's middle, and followed to the interface along any field there.", "check_against_measurements": {"summary": "The valence offsets were compared with published measurements on 103 pairs, whatever face was measured, and the conduction offsets on 40, many of them derived from measured gaps. They were 0.91 and 0.93 eV off (root mean square). Half of the valence offsets were within 0.38 eV, but 19 missed by over 1 eV, and the worst by 3.9 eV. Sorted afterwards, those with a face that is said to be made neutral by a partly filled plane, or with a warning of a field, did no better than predicting no change, and those with a gap of over 6 eV were about 1.2 eV off. The work and the dipole are unchecked. About a fifth of the library was added after this comparison: most of its magnets, ordered alloys and semimetals, every crystal of over 24 atoms, and those with Pr, Nd or a noble gas.", "properties": {"valence offset": {"bar": "missed, with a mean error in a change of 0.92 eV, against a bar of 0.35 and 1.76 for predicting no change", "least_change_taken_as_resolved": "0.95 eV"}, "conduction offset": {"bar": "missed, with a mean error in a change of 0.70 eV, against a bar of 0.35 and 1.42 for predicting no change", "least_change_taken_as_resolved": "0.95 eV"}}}, "known_limit": "Our DFT code often warns that a k-mesh, which is shifted off Γ, lacks the crystal's symmetry. For 107 bulk crystals with that warning, the HSE06 gaps were within 0.1 eV of VASP's. Its effect on the slabs is untested.", "warnings": ["The 4f electrons of Pr are held in the core, as for a trivalent atom, by pslibrary's PAW files with an added f projector that was set by agreement with VASP.", "In real RbPrSe₂, 4f levels can lie inside this gap, which may then be narrower, and neither code has them.", "Nothing tests how far the two crystals would react in time, or whether this interface could be grown. Other faces, endings or oxygen contents can give very different values."], "substrate": {"formula": "AlP", "space_group": "F-43m", "lattice_lengths_A": [5.464, 5.464, 5.464], "face": "(110)", "cells_in_the_ending": 1, "outer_planes_before_relaxing": "AlP, AlP at 1.9 Å", "on_the_relaxed_bare_face": "each element's outermost atom lies at a depth of 0.0 Å for P and 0.6 Å for Al", "hse06_gap_eV": 2.27, "r2scan_rvv10_gap_without_spin_orbit_coupling_eV": 1.86, "spin_orbit_coupling_included": false, "bare_ionisation_energy_eV": 6.29, "bare_electron_affinity_eV": 4.02}, "film": {"formula": "RbPrSe2", "space_group": "R-3m", "lattice_lengths_A": [4.378, 4.378, 23.768], "face": "(10-14)", "cells_in_the_ending": 1, "outer_planes_before_relaxing": "RbPrSe, Se at 0.4 Å", "on_the_relaxed_bare_face": "each element's outermost atom lies at a depth of 0.0 Å for Se, 0.0 Å for Rb and 0.4 Å for Pr", "note": "The lattice lengths are the unstrained crystal's, and the bare levels the strained film's.", "hse06_gap_eV": 2.51, "r2scan_rvv10_gap_without_spin_orbit_coupling_eV": 2.19, "spin_orbit_coupling_included": true, "bare_ionisation_energy_eV": 5.01, "bare_electron_affinity_eV": 2.49}, "fit": "3 cells of RbPrSe₂(10-14) on 6 of AlP(110), with [20-2-1] along [1-1-1], in 126.6 Å² and 192 atoms; the film is strained by +1.9% and +0.7% in the plane and −0.2% along its normal", "values": {"valence_offset_eV": 0.21, "conduction_offset_eV": 0.45, "work_of_separation_J_per_m2": 0.44, "shortest_distance_across_A": 2.48, "interface_dipole_eV": -1.08, "alignment": "staggered (type II), with the lower conduction edge in AlP and the higher valence edge in RbPrSe₂"}, "standard_errors": {}, "definitions": {"valence_offset_eV": "The film's valence edge less the substrate's.", "conduction_offset_eV": "The film's conduction edge less the substrate's.", "work_of_separation_J_per_m2": "The energy to part the interface into two relaxed slabs, with the film still strained.", "shortest_distance_across_A": "The shortest distance between an atom of the substrate and one of the film.", "interface_dipole_eV": "How far joining raises the film's levels against the substrate's, from where a common vacuum level puts them."}, "search": ["the learned potential PET-MAD, with D3's dispersion, relaxed 32 placings, and has a work of separation of 0.46 J/m² for this one", "AlP ends, before relaxing and in one cell of its face, in AlP, AlP at 1.9 Å", "RbPrSe₂ ends, before relaxing and in one cell of its face, in RbPrSe, Se at 0.4 Å", "the potential has no spin, and was given La in place of Pr"], "other_endings": [], "bonding": "shortest distance across 2.48 Å (Se–Al, the film's atom first); contacts within 1.17 times their covalent radii and 0.7 Å of both atoms' shortest: Se–Al 1.6 per nm² at 2.48–2.50 Å, Pr–P 3.2 per nm² at 3.17–3.45 Å, Rb–P 2.4 per nm² at 3.24–3.76 Å, Pr–Al 0.8 per nm² at 3.61 Å, Rb–Al 1.6 per nm² at 3.69–3.73 Å", "structure": {"cell_A": [[7.727, 5.464, 0.0], [-7.727, 10.927, 0.0], [0.0, 0.0, 50.4]], "symbols": "Al P Al P Al P Al P Al P Al P Al P Al P Al P Al P Al P Al P Al P Al P Al P Al P Al P Al P Al P Al P Al P Al P Al P Al P Al P Al P Al P Al P Al P Al P Al P Al P Al P Al P Al P Al P Al P Al P Al P Al P Al P Al P Al P Al P Al P Al P Al P Al P Al P Al P Al P Al P Al P Al P Al P Al P Al P Al P Al P Al P Se Rb Pr Se Se Rb Pr Se Se Rb Pr Se Se Rb Pr Se Se Rb Pr Se Se Rb Pr Se Se Rb Pr Se Se Rb Pr Se Se Rb Pr Se Se Rb Pr Se Se Rb Pr Se Se Rb Pr Se Se Rb Pr Se Se Rb Pr Se Se Rb Pr Se Se Rb Pr Se Se Rb Pr Se Se Rb Pr Se", "substrate_atoms": 120, "positions_from_the_learned_potential_A": [[-1.94, 7.79, 7.4], [-3.87, 6.69, 6.79], [-3.86, 5.47, 8.82], [-1.93, 9.56, 8.91], [-1.93, 8.18, 10.85], [-3.86, 6.81, 10.81], [3.86, 10.93, 12.76], [-1.93, 9.56, 12.76], [-1.93, 8.2, 14.69], [-3.86, 6.83, 14.69], [3.86, 10.93, 16.62], [-1.93, 9.56, 16.62], [-1.93, 8.2, 18.55], [-3.86, 6.83, 18.55], [-3.83, 5.43, 20.47], [-1.94, 9.54, 20.5], [-1.99, 8.17, 22.46], [-3.87, 6.77, 22.43], [3.73, 10.89, 24.38], [-1.99, 9.5, 24.44], [-1.94, 13.25, 7.4], [-3.87, 12.15, 6.79], [-3.86, 10.93, 8.82], [5.79, 4.1, 8.91], [-1.93, 13.64, 10.85], [-3.86, 12.27, 10.81], [-3.86, 10.93, 12.76], [-1.93, 15.02, 12.76], [-1.93, 13.66, 14.69], [-3.86, 12.29, 14.69], [-3.86, 10.93, 16.62], [5.8, 4.1, 16.62], [-1.93, 13.66, 18.55], [-3.86, 12.29, 18.55], [-3.87, 10.9, 20.41], [5.8, 4.11, 20.47], [-1.92, 13.68, 22.4], [-3.88, 12.37, 22.27], [-3.86, 10.6, 23.69], [-1.96, 14.77, 24.46], [1.93, 2.33, 7.4], [-0.0, 1.22, 6.79], [-0.0, 0.0, 8.82], [1.93, 4.1, 8.91], [1.93, 2.72, 10.85], [0.0, 1.34, 10.81], [0.0, 0.0, 12.76], [1.93, 4.1, 12.76], [1.93, 2.73, 14.69], [0.0, 1.37, 14.69], [0.0, 0.0, 16.62], [1.93, 4.1, 16.62], [1.93, 2.73, 18.55], [-0.0, 1.37, 18.55], [-0.01, 0.04, 20.55], [1.91, 4.08, 20.51], [1.86, 2.7, 22.46], [-0.03, 1.29, 22.63], [0.04, 16.03, 24.49], [1.91, 3.96, 24.48], [1.93, 7.79, 7.4], [-0.0, 6.69, 6.79], [-0.0, 5.47, 8.82], [1.93, 9.56, 8.91], [1.93, 8.18, 10.85], [0.0, 6.81, 10.81], [-0.0, 5.46, 12.76], [1.93, 9.56, 12.76], [1.93, 8.2, 14.69], [0.0, 6.83, 14.69], [-0.0, 5.46, 16.62], [1.93, 9.56, 16.62], [1.93, 8.2, 18.55], [0.0, 6.83, 18.55], [-0.02, 5.45, 20.44], [1.95, 9.56, 20.47], [1.96, 8.21, 22.41], [0.01, 6.89, 22.34], [0.01, 5.14, 23.85], [1.9, 9.4, 24.4], [1.93, 13.25, 7.4], [-0.0, 12.15, 6.79], [-0.0, 10.93, 8.82], [-5.8, 9.56, 8.91], [1.93, 13.64, 10.85], [0.0, 12.27, 10.81], [-0.0, 10.93, 12.76], [-5.8, 9.56, 12.76], [1.93, 13.66, 14.69], [-0.0, 12.29, 14.69], [-0.0, 10.93, 16.62], [-5.8, 9.56, 16.62], [1.93, 13.66, 18.55], [-0.0, 12.29, 18.55], [0.0, 10.91, 20.44], [-5.82, 9.57, 20.48], [-5.73, 8.16, 22.38], [0.01, 12.31, 22.37], [-0.01, 10.46, 23.76], [-5.67, 9.39, 24.36], [5.79, 7.79, 7.4], [3.86, 6.69, 6.79], [3.86, 5.47, 8.82], [-1.93, 4.1, 8.91], [5.8, 8.18, 10.85], [3.86, 6.81, 10.81], [3.86, 5.46, 12.76], [-1.93, 4.1, 12.76], [5.8, 8.2, 14.69], [3.86, 6.83, 14.69], [3.86, 5.46, 16.62], [-1.93, 4.1, 16.62], [5.8, 8.2, 18.55], [3.86, 6.83, 18.55], [3.86, 5.46, 20.46], [-1.92, 4.04, 20.53], [-1.9, 2.76, 22.58], [3.89, 6.84, 22.42], [3.88, 4.99, 23.83], [-1.95, 4.17, 24.5], [3.3, 3.96, 43.61], [4.24, 7.36, 43.54], [0.46, 4.69, 43.23], [0.04, 1.66, 43.24], [0.33, 4.59, 40.33], [3.82, 4.33, 40.23], [-0.09, 1.56, 40.25], [4.69, 7.68, 40.06], [-0.11, 1.56, 37.2], [0.8, 4.92, 37.01], [4.67, 7.65, 37.01], [4.29, 4.64, 36.82], [4.65, 7.66, 34.02], [0.41, 1.92, 33.83], [4.28, 4.65, 33.82], [1.32, 5.27, 33.64], [4.26, 4.61, 30.82], [5.21, 7.98, 30.81], [1.29, 5.28, 30.65], [0.99, 2.28, 30.4], [1.24, 5.4, 27.7], [4.68, 5.03, 27.47], [-1.68, 5.71, 27.51], [-2.0, 2.84, 27.7], [0.72, 7.6, 43.61], [1.67, 11.0, 43.54], [-2.11, 8.34, 43.23], [-2.53, 5.3, 43.24], [-2.25, 8.24, 40.33], [1.24, 7.97, 40.23], [-2.67, 5.21, 40.25], [2.11, 11.32, 40.06], [-2.69, 5.2, 37.2], [-1.77, 8.57, 37.01], [2.09, 11.3, 37.01], [1.71, 8.28, 36.82], [2.08, 11.3, 34.02], [-2.16, 5.56, 33.83], [1.7, 8.29, 33.82], [-1.25, 8.92, 33.64], [1.67, 8.28, 30.86], [2.55, 11.61, 30.51], [-1.32, 8.91, 30.6], [-1.7, 5.9, 30.48], [-1.27, 8.79, 27.72], [2.25, 8.58, 27.53], [-4.11, 9.52, 27.14], [-4.44, 6.48, 26.59], [-1.85, 11.25, 43.61], [-0.91, 14.65, 43.54], [-4.69, 11.98, 43.23], [-5.11, 8.94, 43.24], [-4.83, 11.88, 40.33], [-1.33, 11.61, 40.23], [-5.25, 8.85, 40.25], [-0.46, 14.96, 40.06], [-5.26, 8.85, 37.2], [-4.35, 12.21, 37.01], [-0.48, 14.94, 37.01], [-0.86, 11.92, 36.82], [-0.5, 14.95, 34.02], [-4.74, 9.2, 33.83], [-0.87, 11.93, 33.82], [-3.83, 12.56, 33.64], [-0.88, 11.93, 30.76], [-0.02, 15.33, 30.47], [-3.84, 12.51, 30.53], [-4.3, 9.5, 30.22], [-3.88, 12.48, 27.52], [-0.52, 12.38, 26.89], [0.89, 2.45, 27.38], [-7.34, 10.52, 26.98]], "relaxed_positions_A": [[-1.94, 7.79, 7.4], [-3.87, 6.69, 6.79], [-3.86, 5.47, 8.82], [-1.93, 9.56, 8.91], [-1.93, 8.18, 10.85], [-3.86, 6.81, 10.81], [3.86, 10.93, 12.76], [-1.93, 9.56, 12.76], [-1.93, 8.2, 14.69], [-3.86, 6.83, 14.69], [3.86, 10.93, 16.62], [-1.93, 9.56, 16.62], [-1.93, 8.2, 18.55], [-3.86, 6.83, 18.55], [-3.83, 5.44, 20.49], [-1.93, 9.54, 20.5], [-1.99, 8.19, 22.48], [-3.86, 6.78, 22.44], [3.74, 10.91, 24.41], [-2.0, 9.52, 24.45], [-1.94, 13.25, 7.4], [-3.87, 12.15, 6.79], [-3.86, 10.93, 8.82], [5.79, 4.1, 8.91], [-1.93, 13.64, 10.85], [-3.86, 12.27, 10.81], [-3.86, 10.93, 12.76], [-1.93, 15.02, 12.76], [-1.93, 13.66, 14.69], [-3.86, 12.29, 14.69], [-3.86, 10.93, 16.62], [5.8, 4.1, 16.62], [-1.93, 13.66, 18.55], [-3.86, 12.29, 18.55], [-3.87, 10.9, 20.43], [5.81, 4.11, 20.48], [-1.91, 13.69, 22.42], [-3.88, 12.39, 22.27], [-3.86, 10.65, 23.73], [-1.96, 14.79, 24.48], [1.93, 2.33, 7.4], [-0.0, 1.22, 6.79], [-0.0, 0.0, 8.82], [1.93, 4.1, 8.91], [1.93, 2.72, 10.85], [0.0, 1.34, 10.81], [0.0, 0.0, 12.76], [1.93, 4.1, 12.76], [1.93, 2.73, 14.69], [0.0, 1.37, 14.69], [0.0, 0.0, 16.62], [1.93, 4.1, 16.62], [1.93, 2.73, 18.55], [0.0, 1.37, 18.55], [-0.01, 0.05, 20.56], [1.91, 4.08, 20.51], [1.85, 2.7, 22.47], [-0.03, 1.28, 22.65], [0.05, 16.04, 24.53], [1.91, 3.93, 24.5], [1.93, 7.79, 7.4], [-0.0, 6.69, 6.79], [-0.0, 5.47, 8.82], [1.93, 9.56, 8.91], [1.93, 8.18, 10.85], [0.0, 6.81, 10.81], [0.0, 5.46, 12.76], [1.93, 9.56, 12.76], [1.93, 8.2, 14.69], [0.0, 6.83, 14.69], [0.0, 5.46, 16.62], [1.93, 9.56, 16.62], [1.93, 8.2, 18.55], [0.0, 6.83, 18.55], [-0.02, 5.45, 20.46], [1.95, 9.55, 20.47], [1.96, 8.21, 22.43], [0.01, 6.89, 22.37], [0.02, 5.16, 23.91], [1.91, 9.43, 24.41], [1.93, 13.25, 7.4], [-0.0, 12.15, 6.79], [-0.0, 10.93, 8.82], [-5.8, 9.56, 8.91], [1.93, 13.64, 10.85], [0.0, 12.27, 10.81], [0.0, 10.93, 12.76], [-5.8, 9.56, 12.76], [1.93, 13.66, 14.69], [0.0, 12.29, 14.69], [0.0, 10.93, 16.62], [-5.8, 9.56, 16.62], [1.93, 13.66, 18.55], [0.0, 12.29, 18.55], [0.01, 10.92, 20.45], [-5.82, 9.57, 20.48], [-5.72, 8.19, 22.41], [0.02, 12.33, 22.38], [0.0, 10.5, 23.8], [-5.64, 9.41, 24.4], [5.79, 7.79, 7.4], [3.86, 6.69, 6.79], [3.86, 5.47, 8.82], [-1.93, 4.1, 8.91], [5.8, 8.18, 10.85], [3.86, 6.81, 10.81], [3.86, 5.46, 12.76], [-1.93, 4.1, 12.76], [5.8, 8.2, 14.69], [3.86, 6.83, 14.69], [3.86, 5.46, 16.62], [-1.93, 4.1, 16.62], [5.8, 8.2, 18.55], [3.86, 6.83, 18.55], [3.86, 5.46, 20.48], [-1.92, 4.03, 20.54], [-1.89, 2.77, 22.6], [3.89, 6.84, 22.44], [3.86, 4.99, 23.86], [-1.95, 4.19, 24.51], [3.22, 3.9, 43.55], [4.17, 7.3, 43.49], [0.39, 4.63, 43.17], [-0.03, 1.6, 43.18], [0.25, 4.53, 40.28], [3.74, 4.27, 40.18], [-0.17, 1.5, 40.19], [4.62, 7.62, 40.0], [-0.18, 1.5, 37.15], [0.73, 4.86, 36.96], [4.59, 7.59, 36.96], [4.22, 4.58, 36.77], [4.58, 7.6, 33.96], [0.34, 1.86, 33.77], [4.2, 4.58, 33.77], [1.25, 5.21, 33.58], [4.22, 4.57, 30.78], [5.18, 7.95, 30.78], [1.29, 5.26, 30.63], [0.97, 2.27, 30.38], [1.23, 5.4, 27.66], [4.67, 5.03, 27.46], [-1.67, 5.72, 27.58], [-1.98, 2.83, 27.68], [0.65, 7.54, 43.55], [1.59, 10.94, 43.49], [-2.18, 8.27, 43.17], [-2.61, 5.24, 43.18], [-2.32, 8.17, 40.28], [1.17, 7.91, 40.18], [-2.74, 5.15, 40.19], [2.04, 11.26, 40.0], [-2.76, 5.14, 37.15], [-1.85, 8.51, 36.96], [2.02, 11.23, 36.96], [1.64, 8.22, 36.77], [2.0, 11.24, 33.96], [-2.24, 5.5, 33.77], [1.63, 8.23, 33.77], [-1.32, 8.85, 33.58], [1.64, 8.25, 30.81], [2.52, 11.59, 30.5], [-1.33, 8.89, 30.58], [-1.72, 5.88, 30.48], [-1.24, 8.77, 27.7], [2.25, 8.58, 27.52], [-4.05, 9.51, 27.15], [-4.4, 6.48, 26.62], [-1.93, 11.18, 43.55], [-0.98, 14.59, 43.49], [-4.76, 11.92, 43.17], [-5.18, 8.88, 43.18], [-4.9, 11.82, 40.28], [-1.41, 11.55, 40.18], [-5.32, 8.79, 40.19], [-0.54, 14.9, 40.0], [-5.34, 8.79, 37.15], [-4.42, 12.15, 36.96], [-0.56, 14.88, 36.96], [-0.94, 11.86, 36.77], [-0.57, 14.89, 33.96], [-4.81, 9.14, 33.77], [-0.95, 11.87, 33.77], [-3.9, 12.5, 33.58], [-0.92, 11.89, 30.73], [-0.04, 15.3, 30.47], [-3.86, 12.49, 30.5], [-4.31, 9.47, 30.17], [-3.88, 12.46, 27.49], [-0.5, 12.38, 26.98], [0.9, 2.45, 27.44], [-7.34, 10.53, 27.0]], "largest_force_eV_per_A": 0.031}, "run_times": ["structure search with the learned potential PET-MAD and D3 (192 atoms): 296 s on 16 vCPUs (AMD EPYC).", "r²SCAN+rVV10 potentials and edges of a bulk crystal in our DFT code, 2 runs (2 to 4 atoms): 6 to 12 s each on 16 vCPUs (AMD EPYC).", "HSE06 band edges of a bulk crystal in our DFT code (2 atoms): 4 s on 16 vCPUs (AMD EPYC).", "HSE06 band edges of a bulk crystal in our DFT code (4 atoms): 21 s on 16 vCPUs (AMD EPYC).", "r²SCAN+rVV10 relaxation of a slab in our DFT code, 3 runs (72 to 192 atoms): 145 to 427 s each on 16 vCPUs (Intel Xeon).", "r²SCAN+rVV10 single point of a slab in our DFT code, 3 runs (72 to 192 atoms): 28 to 108 s each on 16 vCPUs (AMD EPYC)."]}